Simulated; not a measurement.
{"series": "Pairs of Ti on a site of Hf with a defect on a site of O in monoclinic HfO2, at the charge 0", "what_changes": "the partner", "about": "These values are gathered from the members' own records, and the series may have further members that aren't given here. A pair of members is compared in the methods that have both. The methods disagree on it if two put it in opposite orders, each by more than any stated margin, and it's otherwise too close to tell if one is within that margin. Signs are counted likewise. A percentage is null where the mean size is within the margin. Agreement between methods doesn't show that they're right.", "quantities": [{"quantity": "the relaxation volume, in Å³", "methods_and_checks": ["Plane-wave PAW DFT, from supercells' stresses, with each method on its own lattice. Against measurements, and as a share of their mean size, HSE06 missed the volumes of 12 dopants in Si, Ge, GaAs and diamond by 20% on average, the pressure shifts of 16 levels in Si, Ge, GaAs and InP by 19%, and the traceless dipoles of 6 defects in Si and diamond by 26%, with every clear sign right. Most of those levels' shifts are largely the band's own. No other host was checked, and so no oxide or nitride."], "members": [{"member": "F on a site of O", "HSE06": -1.9, "DD-r²SCAN": -1.6, "r²SCAN": -1.8}, {"member": "S on a site of O", "HSE06": 10.9, "DD-r²SCAN": 11.6, "r²SCAN": 11.7}, {"member": "a vacancy of O", "HSE06": -3.5, "DD-r²SCAN": -3.2, "r²SCAN": -3.2}], "agreement": {"margin": 0.7, "all methods": {"on_each_member's_sign": {"agree": 3, "disagree": 0}, "on_each_pair's_order": {"agree": 3, "disagree": 0}}, "DD-r²SCAN against HSE06": {"on_each_member's_sign": {"agree": 3, "disagree": 0}, "on_each_pair's_order": {"agree": 3, "disagree": 0}, "mean_difference": 0.433, "mean_absolute_difference_as_percent_of_the_mean_size": 8.0, "mean_absolute_difference_in_changes_between_members_as_percent_of_their_mean_size": 2.8}, "r²SCAN against HSE06": {"on_each_member's_sign": {"agree": 3, "disagree": 0}, "on_each_pair's_order": {"agree": 3, "disagree": 0}, "mean_difference": 0.4, "mean_absolute_difference_as_percent_of_the_mean_size": 7.4, "mean_absolute_difference_in_changes_between_members_as_percent_of_their_mean_size": 4.9}}}]}